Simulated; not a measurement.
{"formula": "CaSb2F12", "space_group": "C2", "property": "dielectric response", "method": {"name": "r²SCAN perturbation theory for the field, and r²SCAN+rVV10 finite displacements for the vibrations, at 0 K", "program": "dft", "known_error": "In our tests against measurements, in r²SCAN, electronic permittivities of main-group and closed-shell compounds were typically 4% too high (65 crystals), and static ones under 20 were 4% off (85, mostly measured at room temperature)."}, "notes": ["The indices and the reflectance, at normal incidence, hold well below the gap and above the vibrations, and the polarisability is by Clausius and Mossotti's relation. A single permittivity is a mean over directions, and the single index and the reflectance follow from the mean electronic permittivity. The principal indices are listed lowest first, and the birefringence is their spread.", "Tensors have x along a and y in the plane of a and b, and a Born tensor is that of the atom at its site's listed position, with a row for each direction of the field. An element's sites are numbered in the structure's order.", "The listed frequencies are harmonic, at Γ and transverse, with each degenerate set given once. Stability away from Γ wasn't calculated.", "The static permittivity is for a cell that keeps its shape, so it leaves out any part from a piezoelectric strain.", "The values leave out spin–orbit coupling.", "The remaining notes are on the crystal's structure and ground state.", "The gap of a halide in r²SCAN+rVV10 is typically 25 to 35% too narrow, by our tests."], "caution": "The crystal's structure or ground state is in some doubt; see the notes after the results.", "values": {"static_permittivity": 4.48, "electronic_permittivity": 2.08, "ionic_permittivity": 2.4, "refractive_index": 1.44, "principal_refractive_indices": [1.44, 1.44, 1.444], "birefringence": 0.004, "reflectance_below_the_gap": 0.033, "electronic_polarisability_Å3_per_formula_unit": 13.3, "static_permittivity_tensor": [[4.27, 0, 0.01], [0, 4.29, 0], [0.01, 0, 4.87]], "electronic_permittivity_tensor": [[2.07, 0, 0], [0, 2.07, 0], [0, 0, 2.08]], "born_charges_e": [{"site": "Ca", "mean": 2.45, "tensor": [[2.4, 0, -0.01], [0, 2.39, 0], [0, 0, 2.57]]}, {"site": "Sb", "mean": 4.09, "tensor": [[4.07, 0.1, -0.07], [-0.1, 4.05, 0], [-0.05, 0, 4.15]]}, {"site": "F1", "mean": -1.0, "tensor": [[-1.02, 0.26, -0.37], [0.26, -0.92, 0.32], [-0.36, 0.3, -1.08]]}, {"site": "F2", "mean": -1.0, "tensor": [[-0.72, -0.08, -0.09], [-0.09, -1.22, -0.48], [-0.08, -0.46, -1.08]]}, {"site": "F3", "mean": -1.01, "tensor": [[-1.17, -0.17, 0.47], [-0.18, -0.77, 0.16], [0.44, 0.16, -1.07]]}, {"site": "F4", "mean": -0.79, "tensor": [[-0.97, 0.02, 0.19], [0.01, -0.58, 0], [0.21, 0, -0.81]]}, {"site": "F5", "mean": -0.76, "tensor": [[-0.71, -0.17, -0.07], [-0.17, -0.86, -0.12], [-0.08, -0.15, -0.7]]}, {"site": "F6", "mean": -0.76, "tensor": [[-0.68, 0.16, -0.06], [0.15, -0.89, 0.12], [-0.09, 0.15, -0.7]]}], "infrared_active_frequencies_cm-1": [56, 61, 82, 85, 97, 99, 108, 108, 138, 169, 173, 177, 180, 187, 203, 206, 228, 238, 247, 251, 252, 255, 283, 288, 305, 306, 315, 324, 324, 339, 501, 501, 506, 506, 583, 620, 676, 679, 688, 690, 691, 707], "permittivity_that_each_adds": [0.01, 0.0, 0.0, 0.15, 0.08, 0.09, 0.02, 0.0, 0.0, 0.11, 0.01, 0.13, 0.13, 0.0, 0.14, 0.07, 0.34, 0.0, 0.21, 0.22, 0.01, 0.0, 0.04, 0.0, 0.03, 0.04, 0.0, 0.07, 0.08, 0.02, 0.04, 0.03, 0.03, 0.03, 0.12, 0.0, 0.05, 0.0, 0.03, 0.0, 0.06, 0.0], "other_optical_frequencies_cm-1": [], "highest_polar_longitudinal_frequency_cm-1": 724}, "structure": {"cell": {"a": 5.096, "b": 8.771, "c": 9.594, "beta": 100.69}, "sites": [["Ca", "2a", 0, 0, 0], ["Sb", "4c", 0.0962, 0.6661, 0.2765], ["F", "4c", 0.0956, 0.5188, 0.8573], ["F", "4c", 0.0995, 0.8121, 0.8574], ["F", "4c", 0.1589, 0.1678, 0.8576], ["F", "4c", 0.1881, 0.6643, 0.6269], ["F", "4c", 0.21, 0.0076, 0.6267], ["F", "4c", 0.2154, 0.3262, 0.6263]], "relaxed_in": "r²SCAN+rVV10", "starting_structure": "a guess, made by putting other elements into another crystal's structure, and relaxing or resizing it with learned potentials"}, "ground_state": {"method": "r²SCAN+rVV10", "program": "dft", "energy_above_hull_meV_per_atom": 7, "magnetic_order": "none"}, "notes_on_the_results": {"notes": ["Light that passes straight through the layers has indices of 1.440 and 1.440, which differ by 0.000.", "For a field straight across the layers the static permittivity is 4.87. Of the 2.40 that the ions add to the mean permittivity, 0.34 comes from the vibration at 228 cm⁻¹ (kinetic energy 83% F and 14% Sb), 0.22 from that at 251 cm⁻¹ (77% F and 23% Sb) and 0.21 from that at 247 cm⁻¹ (77% F and 23% Sb). The lowest vibration that adds 0.1 or more is at 85 cm⁻¹ (91% F), and adds 0.15. The polar vibrations' mean frequency, weighted by what each adds and taken over inverse squares, is 178 cm⁻¹. That leaves out those under 85 cm⁻¹, which together add only 0.02.", "The lowest optical vibration's kinetic energy is 55% F and 45% Sb, and the highest one's 83% F and 17% Sb.", "The remaining notes are on the crystal's structure and ground state.", "The crystal's relaxation began in space group P1 with 15 atoms in the primitive cell, and ended within 0.03 Å of the higher symmetry of space group C2.", "The crystal lies 7 meV per atom above another structure of this formula, one built by analogy with a form of MnSb₂F₁₂, in space group P-1."]}, "run_times": {"this_property": ["r²SCAN+rVV10 finite-difference Γ-point phonons with their ground state (15 atoms, 60 k-points): 5.4 min on 16 vCPUs (Intel Xeon).", "r²SCAN DFPT permittivity and Born charges with their ground state (15 atoms, 60 k-points, further k-points of its own for the field's response): 19 s on 16 vCPUs (Intel Xeon).", "Together these used 91 vCPU-minutes."]}}